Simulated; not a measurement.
{"formula": "YNi3Ga2", "space_group": "P-62m", "property": "orbital make-up of the electronic states", "method": {"name": "r²SCAN, with Löwdin's projections of the states", "program": "our DFT code", "known_error": "In our tests on 61 crystals, our DFT code and VASP agreed within 0.05 eV on a centre and 1 point on a share nine times in ten, but another choice of orbitals often changes a share by 10 to 60% of itself, and typically moves a centre by 0.1 eV, or by 0.3 for an early metal's d and 0.7 for a metal's p."}, "notes": ["Our DFT code projects the states on free atoms' orbitals, made orthogonal by Löwdin's method, and our own script averages over energy, so counts and shares are approximate.", "A shell's centre is the mean energy of the middle 80% of its filled states, over all its element's atoms, and its marks are the means around their 10% and 90% points. Its count includes its share of the bonds, so a formally empty shell has one too.", "Energies are from the Fermi level, and states are counted down to −12 eV, or −17 for Y 4d, Ga 4s and Ga 4p. A shell may have gaps between its marks, so its centre is a mean and needn't be a level. Weight in a distant band can pull a mark far out, and the centre too.", "Densities of states are of both spins, and are converged to about 5%, except beside narrow peaks and in dips. Those at the Fermi level are averaged over about 0.1 eV, so beside a steep edge they take in its tail.", "The rest of the states lies in shells that aren't named, such as most elements' outer s, or in no orbital, as between the atoms. Most metals' empty p shells aren't projected on, so their neighbours' counts and shares take in part of that weight.", "The d shell of Y is wide enough to take in part of the neighbours' states, so its weight in the filled states and at the Fermi level can be too high."], "values": {"filled_shells": {"Y 4d": {"electrons_per_atom": 2.1, "centre_eV": -2.94, "lower_mark_eV": -7.0, "upper_mark_eV": -0.5}, "Ni 3d": {"electrons_per_atom": 8.9, "centre_eV": -2.0, "lower_mark_eV": -3.4, "upper_mark_eV": -0.9}, "Ga 4s": {"electrons_per_atom": 1.2, "centre_eV": -7.16, "lower_mark_eV": -9.3, "upper_mark_eV": -3.1}, "Ga 4p": {"electrons_per_atom": 2.5, "centre_eV": -3.28, "lower_mark_eV": -6.5, "upper_mark_eV": -0.7}}, "states_at_the_fermi_level_per_eV_per_atom": 0.59, "mean_states_per_eV_per_atom_in_ranges_from_the_fermi_level": {"−1.5 to 0 eV": 1.14, "−0.3 to 0 eV": 0.57, "0 to 0.3 eV": 0.64, "0 to 1.5 eV": 0.5}, "shares_at_the_fermi_level_percent": {"Ni 3d": 50, "Ga 4p": 23, "Y 4d": 17, "Ga 4s": 3, "the rest": 7}, "states_at_the_fermi_level_per_eV_per_atom_of_its_element": {"Y 4d": 0.61, "Ni 3d": 0.58, "Ga 4s": 0.044, "Ga 4p": 0.41}}, "structure": {"cell": {"a": 8.72, "c": 4.037}, "sites": [["Y", "1a", 0, 0, 0], ["Y", "2d", "1/3", "2/3", 0.5], ["Ni", "3g", 0.29, 0, 0.5], ["Ni", "6j", 0.1716, 0.7981, 0], ["Ga", "3f", 0.4772, 0, 0], ["Ga", "3g", 0.7282, 0, 0.5]], "relaxed_in": "r²SCAN", "starting_structure": "a guess, made by putting other elements into another crystal's structure, and relaxing or resizing it with learned potentials"}, "ground_state": {"method": "r²SCAN", "program": "our DFT code", "energy_above_hull_meV_per_atom": 0, "magnetic_order": "none"}, "notes_on_the_results": {"notes": ["Within 1.5 eV of the Fermi level the density of states, per eV and atom and averaged over about 0.1 eV, is highest (2.11) at −1.35 eV. Within 1.5 eV of the Fermi level it is lowest (0.33) at +0.85 eV."]}, "run_times": {"this_property": ["Our DFT code, r²SCAN single point with density of states (18 atoms, 225 k-points, 1,296-point k-mesh for the density of states): 2.6 min on 16 vCPUs (Intel Xeon)."]}}